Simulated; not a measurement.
{"subject": "Diffusion of Ge in place of Si, with one Si vacancy, at charge 0, along the Σ5 (001) twist boundary of Si (diamond)", "series": ["Vacancies, alone or with a guest, diffusing along the Σ5 (001) twist boundary of Si (diamond), in which the moving element or its charge changes", "Diffusion of Ge in place of Si, with one Si vacancy, at charge 0, along grain boundaries of Si (diamond), in which the boundary changes"], "method": "Plane-wave PAW r²SCAN, at a cutoff of 360 eV, with no spin–orbit coupling, zero-point energy, tunnelling or entropy. The periodic cell has 252 sites and one defect, 12.2 Å from its images. Its size is fixed, as are the atoms at its second boundary, 15.7 Å away on one side and 18.2 Å on the other side. The perfect crystal's cell has 216 sites, and meshes that are about as dense. A learned potential proposed the defect's forms and the hops between them, some of several atoms at once, within about 4.5 Å of the boundary. An optimiser of ours then relaxed on r²SCAN's forces the forms that might be lowest, and the forms and saddles of the lowest routes, aiming at 0.03 eV/Å, on 4 k-points and with a Gaussian smearing of 0.01 eV. Those runs had no spin. It passed by those of the host's hops that the potential, corrected by the case's DFT results, put about 0.3 eV or more under their route's top. For some lesser hop it found only a path that stays under the route's top, and no saddle. Hops in which atoms pass from site to site in a ring round the cell were left out. Each relaxed hop was traced from end to end, in steps that move no atom by more than about 0.7 Å, so a short one may have no points but its ends and its top. No frequencies were calculated. Each energy is a single point on 4 k-points, with a search for lower electronic states, extrapolated from a smearing of 0.01 eV. In the hybrids that search is the program's lighter one. The other methods are such single points on r²SCAN's deciding structures, on 4 k-points, scaled to their own volume of Si: HSE06 (300 eV, lengths × 0.999), DD-PBE0 (300 eV, lengths × 1.0024) and PBEsol (300 eV, lengths × 0.9978). Lengths, charges and moments are r²SCAN's. DD-PBE0 is a dielectric-dependent hybrid, whose share of exact exchange, 0.085, is one over r²SCAN's electronic permittivity of the host. Levels are means over the k-points, counted from the perfect crystal's valence edge. One with little share near the defect is the host's. A route is a chain of hops that carries Ge on without end, at least partly along the named direction, and its migration barrier is its highest point over that defect's lowest form. A guest and its vacancy or extra atom travel together, within about half the cell's width, so routes on which they part are left out. Each migration barrier counts from the lowest state in its own cell, so where the boundary binds the mover it can have a higher one than the crystal and still carry more.", "known_errors": "In random cases with a gap, a second search, twice as hard and on another potential, changed the easiest direction's value by 0.14 eV on average (10% of the mean value), and by over 0.1 eV in 2 of 12, and the other direction's by 0.05 eV on average (3% of the mean value), and by over 0.1 eV in 1 of 10. In tests, mostly of metals' grain boundaries, a new search in a cell of about twice the area changed the easiest direction's value by 0.15 eV on average (8% of the mean value), and by over 0.1 eV in 7 of 12, and the other direction's by 0.13 eV on average (6% of the mean value), and by over 0.1 eV in 3 of 11. One ordered boundary or interface at 0 K isn't a real one, which is more disordered and has many routes.", "lab_check": "Too few measurements could be compared to pass or fail our migration barriers in semiconductors. The mean error of r²SCAN was 1.39 eV for 5 activation energies of guests in polycrystalline Si, two of them of one guest (51% of their size, with 4 of ours too low). A dopant's measured one includes the cost of forming the defect that carries it, which a migration barrier doesn't. Counted instead from the dopant on its site, as we did only afterwards, As's two values are 30 and 33% too low.", "clean_boundary": {"method": "r²SCAN", "crystal": "diamond", "sigma": 5, "disorientation_deg": 36.87, "energy_J_m2": 0.833, "excess_volume_A": -0.2, "work_of_separation_J_m2": 2.68, "roomiest_hole_radius_A": 2.56, "roomiest_hole_radius_in_the_bulk_A": 2.36, "repeat_in_coincidence_cells": 1, "found_by": "A search of 7,243 trials on interatomic potentials, ranked by the learned PET-MAD, varied the grains' slide, the boundary's number of atoms and its repeat, at the crystal's composition. r²SCAN relaxed the lowest candidates, and this is the lowest of those that ended soundly, or the simplest that ties with it. Another form lies within 3% of its energy."}, "gap_of_the_perfect_crystal_eV": {"r²SCAN": 0.77, "HSE06": 1.13, "DD-PBE0": 0.99, "PBEsol": 0.47}, "in_the_perfect_crystal": [{"defect": "Ge in place of Si, with one Si vacancy", "searched": {"PET-MAD": {"starts": 21, "forms": 9, "paths": 45}, "r²SCAN": {"forms": 5, "paths": 3, "further_tops_looked_at": 11}}, "forms": [{"form": "A", "Ge": {"neighbours_A": {"Si": [2.4, 2.4, 2.53]}, "next_atom_beyond_those_A": 3.11, "Voronoi_volume_A3": 23.1, "from_the_nearest_Si_site_A": 0.4, "Bader_charge_e": -0.2}, "emptiest_Si_site_before_it_was_emptied": {"neighbours_A": {"Si": [2.36, 2.36, 2.36, 2.36]}, "next_atom_beyond_those_A": 3.85, "Voronoi_volume_A3": 20.2}, "nearest_atom_to_that_site_now_A": 2.07, "Ge_to_that_A": 2.07, "levels": {"r²SCAN": {"highest_filled": {"eV": -0.03, "share_near_the_defect": 0.26}, "lowest_empty": {"eV": 0.55, "share_near_the_defect": 0.47}}, "HSE06": {"highest_filled": {"eV": 0.01, "share_near_the_defect": 0.29}, "lowest_empty": {"eV": 0.88, "share_near_the_defect": 0.49}}}, "over_the_lowest_form_eV": {"r²SCAN": 0.0}}, {"form": "B", "Ge": {"neighbours_A": {"Si": [2.39, 2.39, 2.4, 2.4]}, "next_atom_beyond_those_A": 3.79, "Voronoi_volume_A3": 20.9, "from_the_nearest_Si_site_A": 0.06, "Bader_charge_e": -0.38}, "emptiest_Si_site_before_it_was_emptied": {"neighbours_A": {"Si": [2.36, 2.36, 2.36, 2.36]}, "next_atom_beyond_those_A": 3.85, "Voronoi_volume_A3": 20.2}, "nearest_atom_to_that_site_now_A": 2.09, "Ge_to_that_A": 4.46, "levels": {"r²SCAN": {"highest_filled": {"eV": -0.06, "share_near_the_defect": 0.22}, "lowest_empty": {"eV": 0.59, "share_near_the_defect": 0.42}}}, "over_the_lowest_form_eV": {"r²SCAN": 0.2}}, {"form": "C", "Ge": {"neighbours_A": {"Si": [2.38, 2.39, 2.4, 2.4]}, "next_atom_beyond_those_A": 3.73, "Voronoi_volume_A3": 20.8, "from_the_nearest_Si_site_A": 0.05, "Bader_charge_e": -0.38}, "emptiest_Si_site_before_it_was_emptied": {"neighbours_A": {"Si": [2.36, 2.36, 2.36, 2.36]}, "next_atom_beyond_those_A": 3.85, "Voronoi_volume_A3": 20.2}, "nearest_atom_to_that_site_now_A": 2.05, "Ge_to_that_A": 3.84, "levels": {"r²SCAN": {"highest_filled": {"eV": -0.05, "share_near_the_defect": 0.23}, "lowest_empty": {"eV": 0.58, "share_near_the_defect": 0.4}}}, "over_the_lowest_form_eV": {"r²SCAN": 0.21}}], "main_hops": [{"hop": 1, "between_forms": ["A", "A"], "atoms_that_move_A": [["Ge", 1.76]], "Ge_at_the_top": {"neighbours_A": {"Si": [2.75, 2.76, 2.76, 2.77, 2.78, 2.79]}, "next_atom_beyond_those_A": 4.02, "Voronoi_volume_A3": 21.4, "Bader_charge_e": -0.03, "moment_muB": 0.04}, "levels": {"r²SCAN": {"highest_filled": {"eV": 0.14, "share_near_the_defect": 0.34}, "lowest_empty": {"eV": 0.4, "share_near_the_defect": 0.46}, "cell_moment_muB": 2.0}}, "top_over_its_two_ends_eV": {"r²SCAN": [0.3, 0.3]}, "top_over_the_lowest_form_eV": {"r²SCAN": 0.3}}, {"hop": 2, "between_forms": ["C", "B"], "atoms_that_move_A": [["Si", 1.84]], "Si_at_the_top": {"neighbours_A": {"Si": [2.67, 2.68, 2.68, 2.72, 2.75, 2.75]}, "next_atom_beyond_those_A": 4.0, "Voronoi_volume_A3": 20.2, "Bader_charge_e": 0.09, "moment_muB": 0.07}, "levels": {"r²SCAN": {"highest_filled": {"eV": 0.07, "share_near_the_defect": 0.33}, "lowest_empty": {"eV": 0.25, "share_near_the_defect": 0.47}, "cell_moment_muB": 2.0}, "HSE06": {"highest_filled": {"eV": 0.1, "share_near_the_defect": 0.35}, "lowest_empty": {"eV": 0.51, "share_near_the_defect": 0.5}, "cell_moment_muB": 2.0}}, "top_over_its_two_ends_eV": {"r²SCAN": [0.31, 0.32]}, "top_over_the_lowest_form_eV": {"r²SCAN": 0.52}}], "lowest_route_in_any_direction": {"hops_in_a_repeat": 10, "repeat_A": 3.85, "highest_hop": 2, "migration_barrier_eV": {"r²SCAN": 0.52, "HSE06": 0.61, "DD-PBE0": 0.57, "PBEsol": 0.34}}}], "at_the_boundary": [{"defect": "Ge in place of Si, with one Si vacancy", "searched": {"PET-MAD": {"starts": 421, "forms": 380, "paths": 438}, "r²SCAN": {"forms": 129, "paths": 67, "further_tops_looked_at": 55}}, "forms": [{"form": "A", "Ge": {"height_A": 1.51, "neighbours_A": {"Si": [2.39, 2.42, 2.44, 2.5]}, "next_atom_beyond_those_A": 3.73, "Voronoi_volume_A3": 22.1, "from_the_nearest_Si_site_A": 0.87}, "emptiest_Si_site_before_it_was_emptied": {"height_A": 1.18, "neighbours_A": {"Si": [2.29, 2.37, 2.4, 2.42]}, "next_atom_beyond_those_A": 3.47, "Voronoi_volume_A3": 19.2}, "nearest_atom_to_that_site_now_A": 1.79, "Ge_to_that_A": 3.12, "host_atoms_well_off_their_sites": 1, "levels": {"r²SCAN": {"highest_filled": {"eV": -0.27, "share_near_the_defect": 0.03}, "lowest_empty": {"eV": 0.81, "share_near_the_defect": 0.29}}, "HSE06": {"highest_filled": {"eV": -0.26, "share_near_the_defect": 0.04}, "lowest_empty": {"eV": 1.18, "share_near_the_defect": 0.29}}}, "over_the_lowest_form_eV": {"r²SCAN": 0.0}}, {"form": "B", "Ge": {"height_A": 1.39, "neighbours_A": {"Si": [2.39, 2.42, 2.45, 2.5]}, "next_atom_beyond_those_A": 3.73, "Voronoi_volume_A3": 22.1, "from_the_nearest_Si_site_A": 0.88}, "emptiest_Si_site_before_it_was_emptied": {"height_A": 1.07, "neighbours_A": {"Si": [2.29, 2.37, 2.4, 2.42]}, "next_atom_beyond_those_A": 3.47, "Voronoi_volume_A3": 19.2}, "nearest_atom_to_that_site_now_A": 1.79, "Ge_to_that_A": 3.13, "host_atoms_well_off_their_sites": 1, "levels": {"r²SCAN": {"highest_filled": {"eV": -0.27, "share_near_the_defect": 0.04}, "lowest_empty": {"eV": 0.81, "share_near_the_defect": 0.29}}, "HSE06": {"highest_filled": {"eV": -0.26, "share_near_the_defect": 0.04}, "lowest_empty": {"eV": 1.18, "share_near_the_defect": 0.28}}}, "over_the_lowest_form_eV": {"r²SCAN": 0.02}}, {"form": "C", "Ge": {"height_A": 0.13, "neighbours_A": {"Si": [2.38, 2.4, 2.56, 2.84]}, "next_atom_beyond_those_A": 3.61, "Voronoi_volume_A3": 23.1, "from_the_nearest_Si_site_A": 0.44}, "emptiest_Si_site_before_it_was_emptied": {"height_A": 1.57, "neighbours_A": {"Si": [2.33, 2.34, 2.35, 2.36]}, "next_atom_beyond_those_A": 3.6, "Voronoi_volume_A3": 20.1}, "nearest_atom_to_that_site_now_A": 2.03, "Ge_to_that_A": 2.12, "levels": {"r²SCAN": {"highest_filled": {"eV": -0.28, "share_near_the_defect": 0.04}, "lowest_empty": {"eV": 0.68, "share_near_the_defect": 0.44}}}, "over_the_lowest_form_eV": {"r²SCAN": 0.76}}, {"form": "D", "Ge": {"height_A": 1.75, "neighbours_A": {"Si": [2.33, 2.34, 2.37, 2.4]}, "next_atom_beyond_those_A": 3.47, "Voronoi_volume_A3": 19.7, "from_the_nearest_Si_site_A": 0.12}, "emptiest_Si_site_before_it_was_emptied": {"height_A": 1.8, "neighbours_A": {"Si": [2.3, 2.32, 2.37, 2.37]}, "next_atom_beyond_those_A": 3.54, "Voronoi_volume_A3": 19.8}, "nearest_atom_to_that_site_now_A": 1.94, "Ge_to_that_A": 3.84, "levels": {"r²SCAN": {"highest_filled": {"eV": -0.27, "share_near_the_defect": 0.03}, "lowest_empty": {"eV": 0.81, "share_near_the_defect": 0.3}}}, "over_the_lowest_form_eV": {"r²SCAN": 0.82}}, {"form": "E", "Ge": {"height_A": 0.49, "neighbours_A": {"Si": [2.35, 2.37, 2.38, 2.4]}, "next_atom_beyond_those_A": 3.61, "Voronoi_volume_A3": 20.6, "from_the_nearest_Si_site_A": 0.29}, "emptiest_Si_site_before_it_was_emptied": {"height_A": 1.77, "neighbours_A": {"Si": [2.26, 2.33, 2.34, 2.38]}, "next_atom_beyond_those_A": 3.22, "Voronoi_volume_A3": 18.9}, "nearest_atom_to_that_site_now_A": 1.39, "Ge_to_that_A": 2.95, "host_atoms_well_off_their_sites": 1, "levels": {"r²SCAN": {"highest_filled": {"eV": 0.03, "share_near_the_defect": 0.32}, "lowest_empty": {"eV": 0.35, "share_near_the_defect": 0.43}}}, "over_the_lowest_form_eV": {"r²SCAN": 0.9}}, {"form": "F", "Ge": {"height_A": 0.1, "neighbours_A": {"Si": [2.49, 2.52, 2.54, 2.56, 2.66]}, "next_atom_beyond_those_A": 3.35, "Voronoi_volume_A3": 19.7, "from_the_nearest_Si_site_A": 0.87, "moment_muB": -0.0}, "emptiest_Si_site_before_it_was_emptied": {"height_A": 0.67, "neighbours_A": {"Si": [2.29, 2.31, 2.34, 2.36]}, "next_atom_beyond_those_A": 3.22, "Voronoi_volume_A3": 19.1}, "nearest_atom_to_that_site_now_A": 1.5, "Ge_to_that_A": 1.5, "levels": {"r²SCAN": {"highest_filled": {"eV": 0.16, "share_near_the_defect": 0.47}, "lowest_empty": {"eV": 0.56, "share_near_the_defect": 0.46}}}, "over_the_lowest_form_eV": {"r²SCAN": 1.02}}, {"form": "G", "Ge": {"height_A": 1.76, "neighbours_A": {"Si": [2.34, 2.34, 2.37, 2.39]}, "next_atom_beyond_those_A": 3.35, "Voronoi_volume_A3": 19.7, "from_the_nearest_Si_site_A": 0.1, "moment_muB": -0.03}, "emptiest_Si_site_before_it_was_emptied": {"height_A": 0.94, "neighbours_A": {"Si": [2.29, 2.34, 2.35, 2.36]}, "next_atom_beyond_those_A": 3.23, "Voronoi_volume_A3": 19.4}, "nearest_atom_to_that_site_now_A": 1.51, "Ge_to_that_A": 3.92, "host_atoms_well_off_their_sites": 1, "levels": {"r²SCAN": {"highest_filled": {"eV": -0.19, "share_near_the_defect": 0.29}, "lowest_empty": {"eV": 0.25, "share_near_the_defect": 0.43}}}, "over_the_lowest_form_eV": {"r²SCAN": 1.2}}, {"form": "H", "Ge": {"height_A": 1.31, "neighbours_A": {"Si": [2.39, 2.4, 2.48]}, "next_atom_beyond_those_A": 3.03, "Voronoi_volume_A3": 23.0, "from_the_nearest_Si_site_A": 0.43}, "emptiest_Si_site_before_it_was_emptied": {"height_A": 0.06, "neighbours_A": {"Si": [2.35, 2.35, 2.36, 2.36]}, "next_atom_beyond_those_A": 3.64, "Voronoi_volume_A3": 20.4}, "nearest_atom_to_that_site_now_A": 2.03, "Ge_to_that_A": 2.03, "levels": {"r²SCAN": {"highest_filled": {"eV": -0.23, "share_near_the_defect": 0.13}, "lowest_empty": {"eV": 0.45, "share_near_the_defect": 0.43}}}, "over_the_lowest_form_eV": {"r²SCAN": 2.03}}], "main_hops": [{"hop": 1, "between_forms": ["F", "E"], "atoms_that_move_A": [["Si", 2.1], ["Ge", 1.31]], "Ge_at_the_top": {"height_A": 0.52, "neighbours_A": {"Si": [2.38, 2.39, 2.41, 2.48]}, "next_atom_beyond_those_A": 3.34, "Voronoi_volume_A3": 20.9, "moment_muB": -0.09}, "levels": {"r²SCAN": {"highest_filled": {"eV": 0.04, "share_near_the_defect": 0.45}, "lowest_empty": {"eV": 0.29, "share_near_the_defect": 0.49}, "cell_moment_muB": -2.0}}, "top_over_its_two_ends_eV": {"r²SCAN": [0.81, 0.92]}, "top_over_the_lowest_form_eV": {"r²SCAN": 1.82}}, {"hop": 2, "between_forms": ["one that isn't listed", "one that isn't listed"], "atoms_that_move_A": [["Si", 2.0]], "Si_at_the_top": {"height_A": 2.46, "neighbours_A": {"Si": [2.42, 2.43, 2.59, 2.73, 2.96]}, "next_atom_beyond_those_A": 3.18, "Voronoi_volume_A3": 20.5, "moment_muB": -0.01}, "levels": {"r²SCAN": {"highest_filled": {"eV": -0.05, "share_near_the_defect": 0.41}, "lowest_empty": {"eV": 0.3, "share_near_the_defect": 0.51}}}, "top_over_the_lowest_form_eV": {"r²SCAN": 2.09}}, {"hop": 3, "between_forms": ["one that isn't listed", "one that isn't listed"], "atoms_that_move_A": [["Si", 1.91]], "Si_at_the_top": {"height_A": 1.07, "neighbours_A": {"Si": [2.49, 2.58, 2.58, 2.81, 2.84, 3.04]}, "next_atom_beyond_those_A": 3.34, "Voronoi_volume_A3": 20.0}, "levels": {"r²SCAN": {"highest_filled": {"eV": -0.04, "share_near_the_defect": 0.41}, "lowest_empty": {"eV": 0.39, "share_near_the_defect": 0.48}}}, "top_over_the_lowest_form_eV": {"r²SCAN": 2.13}}, {"hop": 4, "between_forms": ["one that isn't listed", "one that isn't listed"], "atoms_that_move_A": [["Si", 1.98], ["Si", 0.91], ["Si", 0.9]], "Si_at_the_top": {"height_A": 1.16, "neighbours_A": {"Si": [2.34, 2.43, 2.47]}, "next_atom_beyond_those_A": 2.97, "Voronoi_volume_A3": 20.7, "moment_muB": -0.0}, "levels": {"r²SCAN": {"highest_filled": {"eV": -0.05, "share_near_the_defect": 0.41}, "lowest_empty": {"eV": 0.08, "share_near_the_defect": 0.48}}, "HSE06": {"highest_filled": {"eV": 0.06, "share_near_the_defect": 0.45}, "lowest_empty": {"eV": 0.32, "share_near_the_defect": 0.52}}}, "top_over_the_lowest_form_eV": {"r²SCAN": 2.13}}, {"hop": 5, "between_forms": ["G", "D"], "atoms_that_move_A": [["Si", 2.11], ["Si", 1.39]], "Si_at_the_top": {"height_A": 1.26, "neighbours_A": {"Si": [2.34, 2.43, 2.47]}, "next_atom_beyond_those_A": 2.97, "Voronoi_volume_A3": 20.7, "moment_muB": -0.0}, "levels": {"r²SCAN": {"highest_filled": {"eV": -0.04, "share_near_the_defect": 0.4}, "lowest_empty": {"eV": 0.08, "share_near_the_defect": 0.44}}, "HSE06": {"highest_filled": {"eV": 0.05, "share_near_the_defect": 0.45}, "lowest_empty": {"eV": 0.41, "share_near_the_defect": 0.48}}}, "top_over_its_two_ends_eV": {"r²SCAN": [0.95, 1.33]}, "top_over_the_lowest_form_eV": {"r²SCAN": 2.15}}, {"hop": 6, "between_forms": ["one that isn't listed", "one that isn't listed"], "atoms_that_move_A": [["Ge", 1.29], ["Si", 1.16]], "Ge_at_the_top": {"height_A": 0.38, "neighbours_A": {"Si": [2.32, 2.37, 2.38, 2.89, 2.99]}, "next_atom_beyond_those_A": 3.71, "Voronoi_volume_A3": 21.1, "moment_muB": -0.05}, "levels": {"r²SCAN": {"highest_filled": {"eV": 0.03, "share_near_the_defect": 0.4}, "lowest_empty": {"eV": 0.23, "share_near_the_defect": 0.1}}}, "top": "A saddle that converged only to 0.14 eV/Å.", "top_over_the_lowest_form_eV": {"r²SCAN": 2.44}}, {"hop": 7, "between_forms": ["C", "H"], "atoms_that_move_A": [["Ge", 1.79]], "Ge_at_the_top": {"height_A": 0.67, "neighbours_A": {"Si": [2.56, 2.65, 2.67, 2.73, 2.97, 3.01]}, "next_atom_beyond_those_A": 3.8, "Voronoi_volume_A3": 21.8, "moment_muB": 0.0}, "levels": {"r²SCAN": {"highest_filled": {"eV": -0.01, "share_near_the_defect": 0.36}, "lowest_empty": {"eV": 0.29, "share_near_the_defect": 0.42}}, "HSE06": {"highest_filled": {"eV": 0.09, "share_near_the_defect": 0.39}, "lowest_empty": {"eV": 0.55, "share_near_the_defect": 0.45}, "cell_moment_muB": -2.0}}, "top_over_its_two_ends_eV": {"r²SCAN": [1.68, 0.41]}, "top_over_the_lowest_form_eV": {"r²SCAN": 2.44}}, {"hop": 8, "between_forms": ["one that isn't listed", "H"], "atoms_that_move_A": [["Si", 1.8]], "Si_at_the_top": {"height_A": 1.1, "neighbours_A": {"Si": [2.53, 2.56, 2.59, 2.74, 2.77], "Ge": [3.04]}, "next_atom_beyond_those_A": 3.72, "Voronoi_volume_A3": 20.3}, "levels": {"r²SCAN": {"highest_filled": {"eV": -0.11, "share_near_the_defect": 0.37}, "lowest_empty": {"eV": 0.21, "share_near_the_defect": 0.47}}, "HSE06": {"highest_filled": {"eV": -0.04, "share_near_the_defect": 0.39}, "lowest_empty": {"eV": 0.44, "share_near_the_defect": 0.48}}}, "top_over_the_lowest_form_eV": {"r²SCAN": 2.44}}], "lowest_route_along_[310]": {"hops_in_a_repeat": 49, "repeat_A": {"[310]": 8.61, "[-130]": 0.0}, "highest_hop": 5, "migration_barrier_eV": {"r²SCAN": 2.15, "HSE06": 2.33, "DD-PBE0": 2.11, "PBEsol": 1.87}}, "lowest_route_along_[-130]": {"hops_in_a_repeat": 24, "repeat_A": {"[310]": 0.0, "[-130]": 8.61}, "highest_hop": 8, "migration_barrier_eV": {"r²SCAN": 2.44, "HSE06": 2.63, "DD-PBE0": 2.33, "PBEsol": 1.97}}}], "result": {"in the perfect crystal": {"migration_barrier_eV": {"r²SCAN": 0.52, "HSE06": 0.61, "DD-PBE0": 0.57, "PBEsol": 0.34}}, "along [310]": {"migration_barrier_eV": {"r²SCAN": 2.15, "HSE06": 2.33, "DD-PBE0": 2.11, "PBEsol": 1.87}}, "along [-130]": {"migration_barrier_eV": {"r²SCAN": 2.44, "HSE06": 2.63, "DD-PBE0": 2.33, "PBEsol": 1.97}}, "segregation_energy_eV_negative_if_bound": {"r²SCAN": -2.41, "HSE06": -2.57, "DD-PBE0": -2.32, "PBEsol": -2.03}, "easiest_top_over_the_lowest_state_in_the_perfect_crystal_eV": {"r²SCAN": -0.26, "HSE06": -0.25, "DD-PBE0": -0.21, "PBEsol": -0.16}, "easiest_direction_less_the_perfect_crystal_eV": {"r²SCAN": 1.64, "HSE06": 1.72, "DD-PBE0": 1.54, "PBEsol": 1.53}, "agreement": "The methods agree on the sign. In r²SCAN, HSE06, DD-PBE0 and PBEsol the migration barrier is higher along the boundary. They span 0.19 eV, or 11% of the largest.", "with_the_segregation_energy_counted": {"about": "That difference plus the segregation energy is the change in the activation energy of the flux that this defect carries, while it's dilute and in equilibrium with the perfect crystal. A strongly bound one soon fills its sites, and then gains less. Another defect may carry more.", "easiest_direction_less_the_perfect_crystal_eV": {"r²SCAN": -0.77, "HSE06": -0.86, "DD-PBE0": -0.77, "PBEsol": -0.51}, "agreement": "The methods agree on the sign. In r²SCAN, HSE06, DD-PBE0 and PBEsol that flux has a lower activation energy along the boundary. They span 0.35 eV, or 41% of the largest."}, "log10_rates": {"about": "The common logarithm of (kT/h) exp(−E/kT), per second, with that migration barrier as E. The prefactor is assumed, and entropies and correlation are left out, so it may be off by a few powers of ten. It's for a defect that is already there.", "at_400_C": {"easiest direction": {"r²SCAN": -2.9, "HSE06": -4.3, "DD-PBE0": -2.7, "PBEsol": -0.9, "spread": 3.4}, "perfect crystal": {"r²SCAN": 9.3, "HSE06": 8.6, "DD-PBE0": 8.9, "PBEsol": 10.6, "spread": 2.0}}, "at_1000_C": {"easiest direction": {"r²SCAN": 4.9, "HSE06": 4.2, "DD-PBE0": 5.1, "PBEsol": 6.0, "spread": 1.8}, "perfect crystal": {"r²SCAN": 11.4, "HSE06": 11.0, "DD-PBE0": 11.2, "PBEsol": 12.1, "spread": 1.1}}}}, "structures": {"of": "Ge in place of Si, with one Si vacancy, at the boundary, relaxed in r²SCAN", "cell_A": [[8.6081, 8.6081, 0.0], [-8.6081, 8.6081, 0.0], [1.5371, -4.3035, 33.903]], "boundary_at_z_A": 16.95, "symbols": "Si Si Si Si Si Si Si Si Si Si Si Si Si Si Si Si Si Si Si Si Si Si Si Si Si Si Si Si Si Si Si Si Si Si Si Si Si Si Si Si Si Si Si Si Si Si Si Si Si Si Si Si Si Si Si Si Si Si Si Si Si Si Si Si Si Si Si Si Si Si Si Si Si Si Si Si Si Si Si Si Si Si Si Si Si Si Si Si Si Si Si Si Si Si Si Si Si Si Si Si Si Si Si Si Si Si Si Si Si Si Si Si Si Si Si Si Si Si Si Si Si Si Si Si Si Si Si Si Si Si Si Si Si Si Si Si Si Si Si Si Si Si Si Si Si Si Si Si Si Si Si Si Si Si Si Si Si Si Si Si Si Si Si Si Si Si Si Si Si Si Si Si Si Si Si Si Si Si Si Si Si Si Si Si Si Si Si Si Si Si Si Si Si Si Si Si Si Si Si Si Si Si Si Si Si Si Si Si Si Si Si Si Si Si Si Si Si Si Si Si Si Si Si Si Si Si Si Si Si Si Si Si Si Si Si Si Si Si Si Si Si Si Si Si Si Si Si Si Si Si Ge", "lowest_form_A": [[1.14, 3.51, 0.18], [2.29, 1.55, 0.42], [5.96, 2.1, 0.69], [6.83, 5.95, 0.91], [0.69, 0.08, 1.31], [4.99, 7.39, 1.31], [3.16, 5.95, 1.7], [4.03, 2.1, 1.92], [7.7, 1.55, 2.19], [0.24, 3.51, 2.43], [1.67, 7.29, 2.92], [7.29, 5.19, 3.05], [3.61, 4.06, 3.06], [4.88, 0.3, 3.14], [6.64, -4.01, 33.38], [7.92, -0.24, 33.46], [4.24, 0.88, 33.46], [9.86, 2.98, 33.59], [1.14, 12.12, 0.18], [2.29, 10.16, 0.42], [5.96, 10.71, 0.69], [6.83, 14.56, 0.91], [0.69, 8.69, 1.31], [4.99, 16.0, 1.31], [3.16, 14.56, 1.7], [4.03, 10.7, 1.92], [7.7, 10.16, 2.19], [0.24, 12.12, 2.43], [1.67, 15.9, 2.92], [7.29, 13.79, 3.05], [3.61, 12.67, 3.06], [4.88, 8.9, 3.14], [6.64, 4.6, 33.38], [7.92, 8.37, 33.46], [4.24, 9.49, 33.46], [9.86, 11.59, 33.59], [1.78, 3.24, 4.25], [6.74, 1.13, 4.28], [5.38, 4.72, 4.36], [8.68, 6.44, 4.39], [3.24, -0.51, 4.46], [2.5, 1.38, 5.64], [7.77, -0.44, 5.68], [4.36, 6.42, 5.7], [6.09, 2.94, 5.69], [0.91, 4.77, 5.78], [4.3, 2.14, 7.01], [6.05, 7.34, 7.06], [0.86, 0.47, 7.07], [7.79, 3.83, 7.07], [2.67, 5.57, 7.09], [6.91, 5.59, 8.38], [1.81, 7.33, 8.39], [5.17, 0.42, 8.39], [3.49, 3.84, 8.43], [8.63, 2.15, 8.47], [8.66, 6.44, 9.72], [5.2, 4.75, 9.75], [3.51, -0.45, 9.81], [6.88, 1.26, 9.78], [1.78, 3.0, 9.8], [6.02, 3.02, 11.08], [0.91, 4.75, 11.13], [7.83, -0.48, 11.09], [2.62, 1.26, 11.15], [4.38, 6.42, 11.19], [7.76, 3.82, 12.41], [2.58, 5.62, 12.52], [4.33, 2.17, 12.47], [0.89, 0.41, 12.51], [6.24, -1.41, 12.54], [5.46, 0.48, 13.65], [8.61, 2.16, 13.81], [3.29, 3.82, 13.85], [1.91, -1.18, 13.89], [6.88, 5.37, 13.92], [3.84, -0.41, 14.94], [5.04, 4.57, 15.09], [6.94, 1.34, 15.24], [8.39, 5.1, 15.74], [0.89, -1.53, 15.99], [4.42, 6.45, 16.28], [5.38, 2.65, 16.42], [3.47, 1.25, 16.53], [7.88, -0.16, 16.77], [2.63, -2.1, 17.46], [6.35, -1.64, 17.73], [7.39, 5.08, 17.97], [8.85, 1.26, 18.43], [5.82, 3.39, 18.57], [2.05, 4.68, 18.78], [3.39, -0.16, 18.54], [8.91, 5.38, 19.8], [5.26, -1.08, 19.75], [3.89, 3.86, 19.88], [7.23, 2.13, 19.9], [1.78, 0.58, 19.95], [1.02, -1.32, 21.14], [6.29, 0.44, 21.22], [4.58, 5.64, 21.24], [2.87, 2.2, 21.27], [8.06, 3.82, 21.31], [2.8, -2.11, 22.56], [7.95, -0.41, 22.67], [6.3, 4.75, 22.6], [4.57, 1.29, 22.61], [1.2, 3.01, 22.74], [8.88, 1.3, 24.01], [3.68, -0.42, 23.97], [5.43, 3.02, 23.98], [7.15, -2.14, 24.04], [2.03, 4.76, 24.05], [7.16, 2.17, 25.36], [5.41, -1.29, 25.35], [8.89, -3.0, 25.37], [2.0, 0.42, 25.38], [3.75, 3.88, 25.4], [6.29, 0.43, 26.7], [8.04, 3.89, 26.72], [9.75, -1.3, 26.73], [4.61, -3.0, 26.74], [2.86, 2.15, 26.75], [8.01, -0.45, 28.06], [2.88, -2.15, 28.07], [4.6, 1.28, 28.1], [6.35, 4.75, 28.12], [9.74, 3.04, 28.12], [8.85, 1.27, 29.4], [3.74, -0.46, 29.45], [5.48, 3.02, 29.45], [2.06, 4.78, 29.47], [7.22, -2.15, 29.49], [1.99, 0.48, 30.73], [7.17, 2.12, 30.81], [5.44, -1.36, 30.82], [3.76, 3.86, 30.83], [9.02, -2.92, 30.88], [8.28, 3.8, 32.05], [2.85, 2.14, 32.13], [6.15, 0.41, 32.15], [4.79, -3.18, 32.23], [9.74, -1.06, 32.26], [1.79, 11.85, 4.26], [6.74, 9.73, 4.28], [5.38, 13.31, 4.36], [8.67, 15.05, 4.38], [3.24, 8.1, 4.46], [2.51, 9.99, 5.65], [7.77, 8.17, 5.69], [4.35, 15.02, 5.69], [6.09, 11.54, 5.7], [0.93, 13.38, 5.79], [4.31, 10.75, 7.04], [6.04, 15.92, 7.04], [0.86, 9.08, 7.06], [7.79, 12.44, 7.08], [2.68, 14.17, 7.11], [6.91, 14.19, 8.4], [1.8, 15.94, 8.4], [5.19, 9.05, 8.44], [3.52, 12.45, 8.46], [8.63, 10.75, 8.49], [8.68, 15.04, 9.7], [5.24, 13.34, 9.82], [3.5, 8.16, 9.82], [6.9, 9.91, 9.86], [1.78, 11.61, 9.8], [6.1, 11.68, 11.25], [0.9, 13.36, 11.12], [7.81, 8.12, 11.14], [2.64, 9.9, 11.15], [4.4, 15.05, 11.2], [7.9, 12.5, 12.62], [2.6, 14.24, 12.51], [4.34, 10.79, 12.52], [0.89, 9.05, 12.47], [6.16, 7.22, 12.56], [5.34, 9.06, 13.76], [8.66, 10.68, 13.94], [3.4, 12.52, 13.86], [1.83, 7.43, 13.86], [7.18, 14.18, 14.13], [3.64, 8.29, 15.07], [5.23, 13.17, 15.16], [1.39, 12.06, 15.13], [6.92, 9.89, 15.28], [9.22, 12.09, 17.43], [0.44, 6.74, 15.61], [4.59, 15.06, 16.27], [5.48, 11.26, 16.55], [3.58, 9.85, 16.87], [7.86, 8.5, 16.91], [1.74, 11.27, 17.28], [2.35, 6.43, 17.33], [6.21, 7.02, 17.75], [7.48, 13.62, 18.25], [8.73, 10.03, 18.52], [5.81, 12.02, 18.73], [2.16, 13.18, 18.64], [3.32, 8.24, 18.6], [8.91, 14.07, 20.08], [5.19, 7.45, 19.82], [3.88, 12.51, 19.98], [7.15, 10.72, 20.07], [1.78, 9.1, 20.02], [1.03, 7.31, 21.34], [6.2, 9.0, 21.28], [4.6, 14.34, 21.22], [2.86, 10.79, 21.28], [8.04, 12.41, 21.45], [2.83, 6.46, 22.62], [7.97, 8.13, 22.6], [6.28, 13.4, 22.65], [4.53, 9.89, 22.67], [1.18, 11.64, 22.68], [8.89, 9.85, 23.98], [3.69, 8.17, 24.02], [5.41, 11.65, 23.99], [7.16, 6.44, 24.0], [2.02, 13.38, 24.0], [7.17, 10.77, 25.32], [5.44, 7.31, 25.35], [8.89, 5.6, 25.35], [1.98, 9.04, 25.39], [3.72, 12.5, 25.38], [6.3, 9.04, 26.69], [8.04, 12.48, 26.71], [9.76, 7.3, 26.72], [4.63, 5.6, 26.74], [2.86, 10.77, 26.75], [8.02, 8.16, 28.05], [2.89, 6.46, 28.06], [4.61, 9.89, 28.09], [6.35, 13.35, 28.1], [9.75, 11.65, 28.11], [8.86, 9.88, 29.39], [3.74, 8.15, 29.44], [5.48, 11.63, 29.44], [2.06, 13.38, 29.47], [7.23, 6.46, 29.5], [1.99, 9.08, 30.73], [7.17, 10.73, 30.8], [5.44, 7.25, 30.82], [3.76, 12.47, 30.83], [9.02, 5.69, 30.88], [8.28, 12.41, 32.05], [2.85, 10.75, 32.13], [6.15, 9.02, 32.15], [4.79, 5.44, 32.23], [9.74, 7.55, 32.26], [1.78, 2.75, 15.45]], "top_of_the_easiest_route_A": [[1.14, 3.51, 0.18], [2.29, 1.55, 0.42], [5.96, 2.1, 0.69], [6.83, 5.95, 0.91], [0.69, 0.08, 1.31], [4.99, 7.39, 1.31], [3.16, 5.95, 1.7], [4.03, 2.1, 1.92], [7.7, 1.55, 2.19], [0.24, 3.51, 2.43], [1.67, 7.29, 2.92], [7.29, 5.19, 3.05], [3.61, 4.06, 3.06], [4.88, 0.3, 3.14], [6.64, -4.01, 33.38], [7.92, -0.24, 33.46], [4.24, 0.88, 33.46], [9.86, 2.98, 33.59], [1.14, 12.12, 0.18], [2.29, 10.16, 0.42], [5.96, 10.71, 0.69], [6.83, 14.56, 0.91], [0.69, 8.69, 1.31], [4.99, 16.0, 1.31], [3.16, 14.56, 1.7], [4.03, 10.7, 1.92], [7.7, 10.16, 2.19], [0.24, 12.12, 2.43], [1.67, 15.9, 2.92], [7.29, 13.79, 3.05], [3.61, 12.67, 3.06], [4.88, 8.9, 3.14], [6.64, 4.6, 33.38], [7.92, 8.37, 33.46], [4.24, 9.49, 33.46], [9.86, 11.59, 33.59], [1.78, 3.26, 4.26], [6.74, 1.15, 4.29], [5.37, 4.73, 4.36], [8.66, 6.46, 4.38], [3.22, -0.49, 4.46], [2.48, 1.39, 5.64], [7.75, -0.42, 5.68], [4.34, 6.43, 5.69], [6.08, 2.96, 5.7], [0.9, 4.78, 5.78], [4.28, 2.17, 7.01], [6.02, 7.34, 7.05], [0.82, 0.5, 7.06], [7.77, 3.87, 7.08], [2.64, 5.59, 7.1], [6.9, 5.64, 8.41], [1.77, 7.36, 8.38], [5.14, 0.46, 8.4], [3.46, 3.87, 8.43], [8.6, 2.17, 8.48], [8.64, 6.52, 9.77], [5.18, 4.77, 9.75], [3.42, -0.38, 9.79], [6.84, 1.3, 9.79], [1.74, 3.03, 9.8], [5.97, 3.05, 11.1], [0.89, 4.82, 11.08], [7.78, -0.45, 11.1], [2.58, 1.33, 11.18], [4.36, 6.46, 11.17], [7.72, 3.83, 12.43], [2.6, 5.62, 12.5], [4.25, 2.28, 12.52], [0.87, 0.64, 12.66], [6.05, -1.27, 12.45], [5.35, 0.56, 13.72], [8.56, 2.14, 13.82], [3.03, 3.82, 13.92], [1.85, -1.07, 13.93], [6.79, 5.33, 13.94], [3.72, -0.28, 15.06], [4.93, 4.47, 15.09], [0.66, 4.1, 15.7], [6.97, 1.23, 15.28], [8.34, 5.08, 15.76], [0.89, -1.56, 16.0], [4.59, 6.44, 16.26], [5.45, 2.6, 16.48], [3.51, 1.29, 16.83], [7.96, -0.37, 16.77], [1.67, 2.76, 17.33], [2.63, -2.14, 17.49], [6.36, -1.74, 17.77], [7.46, 5.08, 18.02], [8.89, 1.15, 18.42], [5.92, 3.38, 18.62], [3.48, -0.29, 18.66], [9.0, 5.32, 19.84], [5.34, -1.17, 19.82], [4.06, 3.81, 20.02], [7.3, 2.06, 19.9], [1.86, 0.46, 20.05], [1.09, -1.41, 21.22], [6.35, 0.39, 21.24], [4.7, 5.63, 21.3], [2.95, 2.13, 21.32], [8.13, 3.75, 21.33], [2.88, -2.18, 22.6], [8.04, -0.49, 22.64], [6.4, 4.71, 22.64], [4.65, 1.23, 22.66], [1.26, 2.99, 22.72], [8.95, 1.24, 23.99], [3.75, -0.48, 24.0], [5.5, 2.99, 24.0], [7.2, -2.18, 24.03], [2.08, 4.72, 24.05], [7.23, 2.12, 25.35], [5.47, -1.33, 25.36], [8.94, -3.03, 25.37], [2.05, 0.4, 25.38], [3.8, 3.85, 25.4], [6.34, 0.4, 26.7], [8.09, 3.85, 26.73], [9.79, -1.33, 26.73], [4.66, -3.04, 26.75], [2.91, 2.13, 26.76], [8.05, -0.48, 28.06], [2.93, -2.17, 28.08], [4.64, 1.26, 28.1], [6.39, 4.72, 28.11], [9.79, 3.02, 28.12], [8.88, 1.25, 29.4], [3.76, -0.47, 29.45], [5.5, 3.0, 29.45], [2.08, 4.76, 29.47], [7.25, -2.17, 29.5], [2.02, 0.46, 30.73], [7.19, 2.1, 30.81], [5.46, -1.38, 30.82], [3.78, 3.85, 30.83], [9.04, -2.94, 30.88], [8.29, 3.8, 32.05], [2.85, 2.14, 32.13], [6.15, 0.41, 32.15], [4.79, -3.18, 32.23], [9.75, -1.06, 32.26], [1.78, 11.86, 4.26], [6.73, 9.75, 4.28], [5.37, 13.33, 4.36], [8.66, 15.07, 4.38], [3.23, 8.12, 4.46], [2.49, 10.0, 5.64], [7.75, 8.18, 5.68], [4.32, 15.03, 5.69], [6.06, 11.56, 5.69], [0.9, 13.39, 5.78], [4.28, 10.77, 7.02], [6.01, 15.95, 7.04], [0.84, 9.11, 7.06], [7.76, 12.46, 7.07], [2.63, 14.2, 7.1], [6.87, 14.22, 8.37], [1.74, 15.97, 8.39], [5.15, 9.05, 8.41], [3.44, 12.46, 8.43], [8.6, 10.78, 8.49], [8.62, 15.09, 9.68], [5.15, 13.38, 9.75], [3.47, 8.18, 9.81], [6.86, 9.89, 9.82], [1.74, 11.63, 9.83], [5.96, 11.66, 11.1], [0.85, 13.39, 11.14], [7.81, 8.22, 11.24], [2.58, 9.89, 11.18], [4.26, 15.09, 11.12], [7.75, 12.51, 12.36], [2.53, 14.32, 12.52], [4.28, 10.8, 12.52], [0.86, 9.02, 12.53], [6.14, 7.24, 12.57], [5.37, 9.1, 13.76], [8.56, 11.09, 14.02], [3.27, 12.53, 13.84], [1.88, 7.39, 13.88], [6.62, 14.02, 13.66], [3.7, 8.26, 15.07], [5.08, 13.17, 15.19], [1.33, 12.04, 15.16], [6.94, 9.96, 15.28], [0.89, 6.55, 15.84], [4.58, 15.13, 16.28], [5.44, 11.23, 16.54], [3.59, 9.8, 16.88], [7.92, 8.53, 16.9], [1.74, 11.21, 17.28], [2.64, 6.42, 17.47], [6.31, 7.04, 17.76], [7.57, 13.53, 17.98], [8.88, 9.93, 18.55], [5.9, 12.01, 18.68], [2.21, 13.11, 18.64], [3.46, 8.26, 18.69], [8.93, 13.97, 19.91], [5.32, 7.43, 19.85], [3.97, 12.46, 19.96], [7.26, 10.72, 20.01], [1.83, 9.05, 20.04], [1.09, 7.2, 21.25], [6.33, 9.0, 21.28], [4.66, 14.26, 21.26], [2.93, 10.75, 21.29], [8.11, 12.4, 21.4], [2.89, 6.42, 22.61], [8.04, 8.09, 22.63], [6.35, 13.34, 22.65], [4.62, 9.85, 22.65], [1.25, 11.6, 22.7], [8.96, 9.83, 23.99], [3.74, 8.14, 24.0], [5.48, 11.6, 24.0], [7.23, 6.41, 24.03], [2.08, 13.33, 24.03], [7.22, 10.73, 25.34], [5.48, 7.28, 25.35], [8.96, 5.57, 25.38], [2.04, 9.01, 25.38], [3.79, 12.45, 25.4], [6.34, 9.01, 26.69], [8.08, 12.46, 26.72], [9.8, 7.28, 26.74], [4.67, 5.58, 26.75], [2.9, 10.74, 26.76], [8.06, 8.14, 28.06], [2.92, 6.44, 28.07], [4.65, 9.86, 28.1], [6.39, 13.33, 28.11], [9.79, 11.63, 28.12], [8.88, 9.86, 29.4], [3.76, 8.13, 29.45], [5.5, 11.61, 29.45], [2.09, 13.37, 29.48], [7.26, 6.44, 29.5], [2.02, 9.07, 30.73], [7.2, 10.71, 30.81], [5.46, 7.23, 30.82], [3.79, 12.45, 30.83], [9.04, 5.67, 30.88], [8.29, 12.4, 32.05], [2.85, 10.75, 32.13], [6.15, 9.02, 32.15], [4.79, 5.43, 32.23], [9.75, 7.55, 32.26], [2.24, 4.54, 18.8]]}, "run_times": ["search for forms and paths on the learned potential PET-MAD, 3 runs (215 to 251 atoms): 3 to 7,960 s each on 16 vCPUs (AMD EPYC, Intel Xeon).", "r²SCAN relaxations of forms, paths and saddles in the DFT code, 250 runs (215 to 251 atoms): 250 to 15,906 s each on 8 vCPUs (AMD EPYC, AMD EPYC 9755, Intel Xeon).", "search for forms and paths on the learned potential PET-MAD, 25 runs (215 to 251 atoms): 5 to 1,655 s each on 8 vCPUs (AMD EPYC, Intel Xeon).", "r²SCAN relaxations of forms, paths and saddles in the DFT code, 6 runs (215 to 251 atoms): 2,524 to 12,776 s each on 32 vCPUs (AMD EPYC, Intel Xeon).", "r²SCAN single point, with a search for lower electronic states, in the DFT code, 20 runs (215 to 251 atoms): 15 to 79 s each on one H100.", "HSE06 stresses of the perfect crystal, for its lattice, in the DFT code (2 atoms): 7 s on 16 vCPUs (AMD EPYC).", "HSE06 single point, with a search for lower electronic states, in the DFT code, 8 runs (215 to 251 atoms): 27 to 104 s each on one H100.", "r²SCAN electronic permittivity of the perfect crystal (2 atoms): 3 s on 16 vCPUs (AMD EPYC).", "DD-PBE0 stresses of the perfect crystal, for its lattice, in the DFT code (2 atoms): 12 s on 16 vCPUs (AMD EPYC).", "DD-PBE0 single point, with a search for lower electronic states, in the DFT code, 7 runs (215 to 251 atoms): 33 to 89 s each on one H100.", "PBEsol stresses of the perfect crystal, for its lattice, in the DFT code (2 atoms): 3 s on 16 vCPUs (AMD EPYC).", "PBEsol single point, with a search for lower electronic states, in the DFT code, 7 runs (251 to 252 atoms): 15 to 30 s each on one H100.", "r²SCAN single point, with a search for lower electronic states, in the DFT code, 3 runs (215 to 252 atoms): 16 to 17 s each on one H200.", "HSE06 single point, with a search for lower electronic states, in the DFT code, 2 runs (215 to 252 atoms): 29 to 32 s each on one H200.", "DD-PBE0 single point, with a search for lower electronic states, in the DFT code, 3 runs (215 to 252 atoms): 23 to 28 s each on one H200.", "r²SCAN band edges of the perfect crystal (2 atoms): 3 s on 16 vCPUs (AMD EPYC).", "HSE06 band edges of the perfect crystal (2 atoms): 5 s on 16 vCPUs (AMD EPYC).", "DD-PBE0 band edges of the perfect crystal (2 atoms): 5 s on 16 vCPUs (AMD EPYC).", "PBEsol band edges of the perfect crystal (2 atoms): 3 s on 16 vCPUs (AMD EPYC).", "PBEsol single point, with a search for lower electronic states, in the DFT code, 3 runs (215 to 216 atoms): 182 to 564 s each on 8 vCPUs (AMD EPYC)."]}